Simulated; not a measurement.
{"film": "amorphous InGaZnO₄", "defect": "one added O", "series": "Added O atoms in amorphous InGaZnO₄, from site to site", "method": "Plane-wave PAW DFT in our DFT code, at the one k-point (¼, ¼, ¼) and at the film's own fixed lattice. r²SCAN found the structures, with the middle of a smooth cutoff at 330 eV in the searches and then at 540 eV. HSE06, DD-PBE0 and HISS are single points at those structures, at 510 eV. DD-PBE0 has 1/ε∞ = 0.276 of exact exchange, by the film's calculated ε∞, and HISS is a double range-separated hybrid. An even number of electrons was relaxed without spin, and then tested for a lower magnetic state in r²SCAN, but in the hybrids only at a peroxide's saddles with a narrow gap. \"HSE06, relaxed\" is no single point, but has each structure converged again in HSE06. At each charge DFT relaxed starting structures about the site. Where a first round of those gave a form of the wanted sort, with an even number of electrons, a learned potential proposed more. The lowest form of that sort was taken, which needn't be the lowest in the cell. Where hops were searched, it then settled, step by step, into any lower minimum that it reaches with its charge kept, either over less than 0.2 eV or, if that minimum is no hop away, by a way no higher than its lowest hop. The film wasn't annealed about it. At −2 the added O is an oxide ion like the rest, and is taken to be the one that is left over when all O are matched to the perfect film's sites by the least movement. At 0 two O are bonded, as a peroxide. The first starts lay within about 3.5 Å of the chosen O, and were followed wherever they relaxed to. The charge −1, which has one hole within 4.2 Å of the added O, was searched from their forms. A single hole counts as trapped if two atoms have at least 0.45 of its spin in r²SCAN, by Hirshfeld's moments. r²SCAN tends to spread a hole, and to distort the film too little about it. It may find none where a hybrid would, and the hybrids' single points may bind one too weakly. That, or a missed form, would make the correlation energy U too low. So a hole was also relaxed in HSE06 directly, with the metals pushed back from one O near the defect, and the spin set there. It began from r²SCAN's lowest minimum, or from the form with no hole, and r²SCAN's starts may include its result. In \"HSE06, relaxed\", levels and comparisons between sites take the lower of the two forms, unless that hole went over 4.2 Å away. Where it's over 0.1 eV the lower, those comparisons leave out the other methods' values that involve this charge, as a film's means always do. They leave out those values in every method where HSE06's hole didn't stay at the defect, and r²SCAN's lies over 0.2 eV above one that spread or went elsewhere. A hop moves the defect by over 1.5 Å, or changes which anions are bonded to each other. It keeps its charge all the way, and in r²SCAN has a barrier back of at least 0.15 eV. Ways on which the charge leaves for a band weren't aimed at, and don't count. An oxide ion often moves by pushing on the next, so any O within 3 Å of it may make that move. But where the spare's own place moves no more than 1.5 Å, it's called a rearrangement, and isn't ranked among the ion's hops. A peroxide's paths were searched without spin, so a lower one on which its two holes part would be missed. A hop's barrier is r²SCAN's highest saddle over the start, with no zero-point energy or correction for images. Where it has several, those within 0.1 eV of that one were tested too, and some lower ones, as where its prefactor is large. So was every saddle at which a peroxide's bond is over 1.6 Å long, or shared with a third O, as the hybrids raise those. Its rate adds the waiting time over any of them that lengthens the wait by a quarter or more in some method. An untested one may still be the slowest. A rate is along that one way, and counts no time in any minimum but the start. A hop's end may fall further. A single hop may be undone, so these aren't the activation energies of diffusion. Climbing-image nudged elastic bands (NEBs) ran towards the likeliest neighbouring minima. A saddle was sought at each hump, and any that converged was relaxed down both sides, until saddles, or NEBs with no hump, joined the two ends, or a few rounds had run. The lowest hops found are given, with each sort of end in turn. Rates are from harmonic transition-state theory with quantum modes and no thermal expansion, times Skodje and Truhlar's tunnelling factor for a parabolic barrier. A prefactor is one saddle's rate divided by exp(−barrier/kT), so it includes the zero-point energy, which the barrier leaves out. Every method's rate has r²SCAN's prefactor, in which any other mode within 15 cm⁻¹ of zero counts as 15. The modes are the whole cell's, at the lower cutoff. Structures and charges are r²SCAN's. A way that was still unjoined after a few rounds of NEBs was dropped, unless those put it under every joined hop, in which case more were run. In, Ga and Zn count as bonded to O, F or N within 2.65, 2.35 and 2.5 Å, and to Cl within 0.35 more. Two anions are bonded within 2.1 Å, or 2.3 with Cl. A metal's count of O leaves out an added O₂. Its bond to O is broken or made if it passes that length by 0.15 Å on both sides.", "film's_making": "The film is modelled by 8 cubic, periodic and stoichiometric cells of 168 atoms, with no surface and no hydrogen of their own. A learned potential cooled each from a melt, at 10 K/ps from 1,900 to 700 K, at no pressure. r²SCAN relaxed the cells to zero pressure, though a cube keeps a shear stress of about 1 GPa, and aged them: it put a vacancy (neutral, and +2) or a proton at each O, or a hydride beside each metal atom, relaxed, undid that and relaxed again, and kept any form that was over 0.04 eV lower with no O–O or metal–metal bond. A wider search can still find lower ones. A sputtered or ALD film isn't made so, and its structure may differ.", "known_errors": "At 14 sites of seven such defects in two compositions, r²SCAN's search was repeated with about twice the starts and paths. Two, of F and Cl in an O's place, found lower starts and hadn't ended. Of the others' 14 lowest barriers, eight stayed within 0.05 eV, and six fell, by 3 to 23%, so a lower hop is often missed. Converged again in cells four times as large, in r²SCAN at the lower cutoff, 13 barriers moved by 0.06 eV (root mean square; 4% of their mean), and one of them by about 20%. Another, which moves 26 atoms, didn't converge there. At the same structures, 94 r²SCAN barriers, none of them O₂'s, differed in VASP by 0.05 eV (root mean square; 4% of their mean), and the oxide ion's by 9%. Against the RPA at the same structures, 131 barriers of F, Cl, N₂ and the oxide ion differed by 8% in r²SCAN, 4% in HSE06, 5% in DD-PBE0 and 14% in HISS (root mean squares, over their mean of 1.3 eV). But 31 of a peroxide were on average 5% under the RPA's in r²SCAN, and 28% over it in HSE06, 33% in DD-PBE0 and 55% in HISS. These defects' prefactors weren't tested, and nor was the harmonic approximation.", "lab_check": "We know of no measured barrier or rate that is surely this defect's, so these values are unchecked.", "cell": {"atoms": "In24 Ga24 Zn24 O96", "side_Å": 12.96, "film's_density_g/cm³": 5.84}, "site": "cell 4, site 130, an O that was chosen at random, apart from its cell's others", "charges": [{"charge": "−2", "start": {"it_is": "an oxide ion", "its_anions": [{"atom": "O", "its_metals_(and_how_many_O_each_has)": "Ga at 1.88 Å (5 O), Zn at 1.93 Å (5 O), Zn at 2.10 Å (4 O), Zn at 2.20 Å (5 O)", "Bader_charge_e": -1.29}]}, "other_charges'_lowest_forms,_with_electrons_at_the_conduction_edge": {"0": {"away_Å": 6.8, "over_this_start,_with_that_move_but_no_barrier_eV": {"r²SCAN": 0.84, "HSE06": 1.22, "DD-PBE0": 2.03, "HISS": 2.04, "HSE06, relaxed": 1.28}}, "−1": {"away_Å": 6.0, "over_this_start,_with_that_move_but_no_barrier_eV": {"r²SCAN": 0.96, "HSE06": 1.42, "DD-PBE0": 1.85, "HISS": 1.94, "HSE06, relaxed": 1.39}}}, "search": "22 relaxations at neighbouring places, 23 NEBs and 21 saddles, some of which may be the same", "hops": [{"hop": "the spare oxide ion moves on", "the_spare's_place_moves,_whichever_O_takes_it,_by_Å": 2.86, "saddles_on_the_way": 1, "film's_change": {"furthest_move": "O by 2.14 Å", "move_over_0.5_Å": "6 O and 2 Zn", "bonds_broken": "3 Ga–O and 4 Zn–O", "bonds_made": "1 In–O and 2 Zn–O"}, "saddle": {"its_unstable_mode_moves_most": "O", "moving_O's_metals": "Ga at 1.81 Å (4 O), Zn at 1.86 Å (4 O), Zn at 1.98 Å (5 O)", "atoms_within_3.5_Å_of_the_moving_O_xyz": "O 0.00 0.00 0.00; Ga 1.28 1.24 -0.25; Zn -0.55 -1.25 -1.26; Zn -1.40 0.41 1.33; O 0.35 1.36 2.12; O -2.42 -1.21 0.61; O 2.21 0.46 -1.70; O 0.84 -2.64 -0.72; O 0.42 2.86 -0.43; Zn 1.20 -0.24 2.83; O -0.66 -0.25 -3.08; O 2.63 1.97 0.83; O 0.15 -1.93 2.83; Zn 0.88 0.91 -3.19; O -2.48 2.07 1.20", "imaginary_wavenumber_cm⁻¹": 47}, "end": {"it_is": "an oxide ion", "its_anions": [{"atom": "O", "its_metals_(and_how_many_O_each_has)": "Ga at 1.91 Å (5 O), Zn at 1.97 Å (4 O), Zn at 1.99 Å (4 O)", "Bader_charge_e": -1.3}]}, "end_over_the_start_eV": {"r²SCAN": -0.03, "HSE06": -0.01, "DD-PBE0": -0.02, "HISS": -0.12, "HSE06, relaxed": -0.02}, "barrier_eV": {"r²SCAN": 0.46, "HSE06": 0.48, "DD-PBE0": 0.48, "HISS": 0.45}, "barrier's_range_across_methods": {"eV": 0.04, "percent_of_their_mean": 8}, "zero-point_change_eV": 0.0, "rates": {"100 °C": {"prefactor_THz": 4.0, "log10_of_the_rate_per_second": {"r²SCAN": 6.4, "HSE06": 6.1, "DD-PBE0": 6.2, "HISS": 6.6}, "range_in_decades": 0.5}, "250 °C": {"prefactor_THz": 4.3, "log10_of_the_rate_per_second": {"r²SCAN": 8.2, "HSE06": 8.0, "DD-PBE0": 8.0, "HISS": 8.3}, "range_in_decades": 0.3}, "400 °C": {"prefactor_THz": 4.4, "log10_of_the_rate_per_second": {"r²SCAN": 9.2, "HSE06": 9.0, "DD-PBE0": 9.1, "HISS": 9.3}, "range_in_decades": 0.3}}, "notes": ["At the saddle, a run in relaxed HSE06 failed."]}, {"hop": "the spare oxide ion moves on", "the_spare's_place_moves,_whichever_O_takes_it,_by_Å": 9.37, "saddles_on_the_way": 2, "film's_change": {"furthest_move": "O by 2.71 Å", "move_over_0.5_Å": "7 O, 2 Ga and 1 Zn", "bonds_broken": "1 In–O, 3 Ga–O and 6 Zn–O", "bonds_made": "3 In–O, 3 Ga–O and 3 Zn–O"}, "saddle": {"its_unstable_mode_moves_most": "O", "moving_O's_metals": "Zn at 1.90 Å (4 O), Ga at 1.96 Å (5 O), In at 2.12 Å (6 O), Zn at 2.47 Å (4 O)", "atoms_within_3.5_Å_of_the_moving_O_xyz": "O 0.00 0.00 0.00; Zn 1.21 0.70 1.29; Ga -0.13 -1.35 -1.41; In -2.01 0.38 0.55; Zn 1.21 1.12 -1.84; O -1.96 -0.55 -1.46; O 1.65 -0.77 -1.77; O 0.07 0.33 2.85; O 1.48 2.61 0.79; O -0.29 -3.11 -0.64; O -1.96 2.39 0.91; Ga 2.93 -1.24 -0.54; O 2.30 -2.23 0.85; O 0.00 1.01 -3.29", "imaginary_wavenumber_cm⁻¹": 77}, "end": {"it_is": "an oxide ion", "its_anions": [{"atom": "O", "its_metals_(and_how_many_O_each_has)": "Ga at 1.92 Å (5 O), Zn at 2.08 Å (5 O), In at 2.09 Å (5 O), In at 2.59 Å (6 O)", "Bader_charge_e": -1.3}]}, "end_over_the_start_eV": {"r²SCAN": 0.43, "HSE06": 0.56, "DD-PBE0": 0.58, "HISS": 0.64, "HSE06, relaxed": 0.55}, "barrier_eV": {"r²SCAN": 0.63, "HSE06": 0.67, "DD-PBE0": 0.67, "HISS": 0.68, "HSE06, relaxed": 0.68}, "barrier's_range_across_methods": {"eV": 0.06, "percent_of_their_mean": 9}, "zero-point_change_eV": 0.03, "rates": {"100 °C": {"prefactor_THz": 0.35, "log10_of_the_rate_per_second": {"r²SCAN": 3.1, "HSE06": 2.4, "DD-PBE0": 2.4, "HISS": 2.3, "HSE06, relaxed": 2.4}, "range_in_decades": 0.8}, "250 °C": {"prefactor_THz": 0.4, "log10_of_the_rate_per_second": {"r²SCAN": 5.6, "HSE06": 5.1, "DD-PBE0": 5.1, "HISS": 5.0, "HSE06, relaxed": 5.1}, "range_in_decades": 0.6}, "400 °C": {"prefactor_THz": 0.42, "log10_of_the_rate_per_second": {"r²SCAN": 6.9, "HSE06": 6.6, "DD-PBE0": 6.6, "HISS": 6.5, "HSE06, relaxed": 6.6}, "range_in_decades": 0.4}}, "notes": ["In HISS there is little or no barrier back, so the end wouldn't last."]}], "barriers_of_the_other_hops_that_were_found,_in_r²SCAN_at_the_lower_cutoff_eV": [0.74, 1.05, 1.46, 1.54], "notes": ["r²SCAN's search also met a minimum 0.39 eV under the start, with the defect 4.4 Å away and 15 of the atoms moved by over 0.5 Å. That may be a gain of the film's own."]}, {"charge": "0", "start": {"it_is": "a peroxide ion", "bonds": ["O–O at 1.481 Å"], "its_anions": [{"atom": "O", "its_metals_(and_how_many_O_each_has)": "Ga at 1.95 Å (5 O), Ga at 2.16 Å (5 O)", "Bader_charge_e": -0.71}, {"atom": "O", "its_metals_(and_how_many_O_each_has)": "Zn at 1.99 Å (5 O), Ga at 2.03 Å (5 O)", "Bader_charge_e": -0.72}]}, "other_charges'_lowest_forms,_with_electrons_at_the_conduction_edge": {"−1": {"away_Å": 0.8, "over_this_start,_with_that_move_but_no_barrier_eV": {"r²SCAN": 0.12, "HSE06": 0.2, "DD-PBE0": -0.19, "HISS": -0.1, "HSE06, relaxed": 0.11}}, "−2": {"away_Å": 6.8, "over_this_start,_with_that_move_but_no_barrier_eV": {"r²SCAN": -0.84, "HSE06": -1.22, "DD-PBE0": -2.03, "HISS": -2.04, "HSE06, relaxed": -1.28}}}, "search": "36 relaxations at neighbouring places, 12 NEBs and 17 saddles, some of which may be the same", "hops": [{"hop": "the peroxide moves whole", "saddles_on_the_way": 2, "at_the_highest": "a rearrangement on the way", "film's_change": {"furthest_move": "O by 1.87 Å", "move_over_0.5_Å": "3 O and 1 Zn", "bonds_broken": "1 In–O, 3 Ga–O and 2 Zn–O", "bonds_made": "1 Ga–O and 4 Zn–O"}, "saddle": {"its_unstable_mode_moves_most": "O", "bonds": ["O–O at 1.496 Å"], "its_anions": [{"atom": "O", "its_metals_(and_how_many_O_each_has)": "Ga at 1.94 Å (5 O)", "Bader_charge_e": -0.72}, {"atom": "O", "its_metals_(and_how_many_O_each_has)": "Zn at 1.95 Å (5 O), Zn at 2.08 Å (4 O)", "Bader_charge_e": -0.72}], "moving_O's_metals": "Ga at 1.94 Å (5 O)", "atoms_within_3.5_Å_of_the_moving_O_xyz": "O 0.00 0.00 0.00; O 0.32 1.23 -0.79; Ga -1.57 0.47 1.03; Ga 1.31 0.79 2.05; O -2.48 -0.12 -0.62; O -0.31 1.76 1.85; Zn 2.14 0.75 -1.25; Ga -1.48 -1.04 -1.87; O 2.56 0.12 0.82; O -0.73 -2.49 -1.04; O -1.86 -1.17 1.91; Zn -0.05 2.97 0.31; Zn -1.71 -2.63 0.60; In 1.32 -2.77 -1.44; O 2.66 -1.12 -1.83; O 0.77 -0.35 3.38", "imaginary_wavenumber_cm⁻¹": 131}, "end": {"it_is": "a peroxide ion", "bonds": ["O–O at 1.496 Å"], "its_anions": [{"atom": "O", "its_metals_(and_how_many_O_each_has)": "Zn at 1.98 Å (5 O), Ga at 2.00 Å (5 O)", "Bader_charge_e": -0.73}, {"atom": "O", "its_metals_(and_how_many_O_each_has)": "Zn at 2.08 Å (4 O), Zn at 2.09 Å (4 O)", "Bader_charge_e": -0.73}]}, "end_over_the_start_eV": {"r²SCAN": 0.36, "HSE06": 0.3, "DD-PBE0": 0.29, "HISS": 0.19, "HSE06, relaxed": 0.3}, "barrier_eV": {"r²SCAN": 0.74, "HSE06": 0.68, "DD-PBE0": 0.69, "HISS": 0.65, "HSE06, relaxed": 0.68}, "barrier's_range_across_methods": {"eV": 0.09, "percent_of_their_mean": 13}, "zero-point_change_eV": 0.0, "rates": {"100 °C": {"prefactor_THz": 26.0, "log10_of_the_rate_per_second": {"r²SCAN": 3.5, "HSE06": 4.2, "DD-PBE0": 4.1, "HISS": 4.7, "HSE06, relaxed": 4.2}, "range_in_decades": 1.2}, "250 °C": {"prefactor_THz": 29.0, "log10_of_the_rate_per_second": {"r²SCAN": 6.4, "HSE06": 6.9, "DD-PBE0": 6.8, "HISS": 7.2, "HSE06, relaxed": 6.9}, "range_in_decades": 0.9}, "400 °C": {"prefactor_THz": 30.0, "log10_of_the_rate_per_second": {"r²SCAN": 8.0, "HSE06": 8.4, "DD-PBE0": 8.3, "HISS": 8.6, "HSE06, relaxed": 8.4}, "range_in_decades": 0.7}}}], "barriers_of_the_other_hops_that_were_found,_in_r²SCAN_at_the_lower_cutoff_eV": [1.42, 1.67, 1.99, 2.09, 2.12, 2.15], "notes": ["In r²SCAN, HSE06, DD-PBE0, HISS and relaxed HSE06, another charge's lowest form lies under the top of every hop that was found, so it may sooner change its charge in a film that has free electrons. Doing so in place may take more."]}], "note_on_the_runs": "A run of rough relaxations has up to four, with the time of all and the steps of the longest.", "run_times": ["rough r²SCAN relaxations of a search, in our DFT code, 15 runs (169 atoms): 408 to 2,008 s each on 4 vCPUs (AMD EPYC, Intel Xeon).", "rough r²SCAN bands, with their saddles and descents, in our DFT code, 35 runs (169 atoms): 259 to 5,045 s each on 4 vCPUs (AMD EPYC, Intel Xeon).", "r²SCAN saddle search and single point, in our DFT code, 3 runs (169 atoms): 260 to 664 s each on 8 vCPUs (AMD EPYC, Intel Xeon).", "single points in HSE06, DD-PBE0, HISS, with the search for lower states, in our DFT code, 6 runs (169 atoms): 40 to 66 s each on one H100.", "r²SCAN relaxation and single point, in our DFT code, 3 runs (169 atoms): 205 to 567 s each on 8 vCPUs (AMD EPYC, Intel Xeon).", "HSE06 relaxation and single point, in our DFT code, 3 runs (169 atoms): 23 to 24 s each on one H100.", "the whole cell's rough r²SCAN force constants, by finite differences, in our DFT code, 6 runs (169 atoms): 182 to 247 s each on one H100.", "HSE06 saddle search and single point, in our DFT code, 2 runs (169 atoms): 32 to 34 s each on one H100.", "single points in r²SCAN, HSE06, DD-PBE0, HISS, with the search for lower states, in our DFT code, 2 runs (169 atoms): 40 to 42 s each on one H100."]}